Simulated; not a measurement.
{"subject": "Diffusion of O as an interstitial along the (110) twin boundary of NiSi (MnP type)", "series": ["Interstitials diffusing along the (110) twin boundary of NiSi (MnP type), in which the moving element changes", "Diffusion of O as an interstitial along grain boundaries of NiSi (MnP type), in which the boundary changes"], "method": "Plane-wave PAW r²SCAN, at a cutoff of 540 eV, with no spin–orbit coupling, zero-point energy, tunnelling or entropy. The periodic cell has 144 sites and one defect, 8.3 Å from its images. Its size is fixed, as are the atoms at its second boundary, 12.5 Å away. The perfect crystal's cell has 96 sites, and meshes that are about as dense. A learned potential proposed the defect's forms and the hops between them, some of several atoms at once, within about 4.5 Å of the boundary. An optimiser of ours then relaxed on r²SCAN's forces the forms that might be lowest, and the forms and saddles of the lowest routes, aiming at 0.03 eV/Å, on 6 k-points and with a Gaussian smearing of 0.25 eV. Those runs had no spin. For some lesser hop it found only a path that stays under the route's top, and no saddle. Hops in which atoms pass from site to site in a ring round the cell, or that take an antisite about half its width from the rest of the defect, were left out. Each relaxed hop was traced from end to end, in steps that move no atom by more than about 1 Å, so a short one may have no points but its ends and its top. No frequencies were calculated. Each energy is a single point on 36 k-points, with a search for lower electronic states, extrapolated from a smearing of 0.15 eV. There the program solves a few k-points and interpolates to the rest, and the search's trials take a coarser mesh. The other methods are such single points on r²SCAN's deciding structures, on 36 k-points, scaled to their own volume of NiSi: PBEsol (510 eV, lengths × 0.9978) and RPBE (510 eV, lengths × 1.0162). Lengths, charges and moments are r²SCAN's. A route is a chain of hops that carries O on without end, at least partly along the named direction, and its migration barrier is its highest point over that defect's lowest form. Each migration barrier counts from the lowest state in its own cell, so where the boundary binds the mover it can have a higher one than the crystal and still carry more.", "known_errors": "In random cases without a gap, a second search, twice as hard and on another potential, changed the easiest direction's value by 0.03 eV on average (2% of the mean value), and by over 0.1 eV in 4 of 32, and the other direction's by 0.02 eV on average (1% of the mean value), and by over 0.1 eV in 3 of 32. In tests, mostly of metals' grain boundaries, a new search in a cell of about twice the area changed the easiest direction's value by 0.15 eV on average (8% of the mean value), and by over 0.1 eV in 7 of 12, and the other direction's by 0.13 eV on average (6% of the mean value), and by over 0.1 eV in 3 of 11. One ordered boundary or interface at 0 K isn't a real one, which is more disordered and has many routes.", "lab_check": "Too few measurements could be compared to pass or fail our migration barriers in conducting compounds. The mean error of r²SCAN was 1.56 eV for 3 loosely measured activation energies of guests in films of TiN (205% of their size, with all of ours too high). Such measurements disagree widely, and a film may have open gaps between its grains.", "clean_boundary": {"method": "r²SCAN", "crystal": "MnP type", "disorientation_deg": 66.63, "energy_J_m2": 0.647, "excess_volume_A": -0.05, "work_of_separation_J_m2": 3.24, "roomiest_hole_radius_A": 1.94, "roomiest_hole_radius_in_the_bulk_A": 1.93, "repeat_in_coincidence_cells": 1, "found_by": "A search of 999 trials on interatomic potentials, ranked by the learned PET-MAD, varied the grains' slide, the boundary's number of atoms and its repeat, at the crystal's composition. r²SCAN relaxed the lowest candidates, and this is the lowest of those that ended soundly, or the simplest that ties with it."}, "doubts": ["Some of these results are doubtful; see the notes after them."], "in_the_perfect_crystal": [{"defect": "O as an interstitial", "searched": {"PET-MAD": {"starts": 41, "forms": 6, "paths": 55}, "r²SCAN": {"forms": 3, "paths": 2}}, "forms": [{"form": "A", "O": {"neighbours_A": {"Si": [1.73, 1.8, 1.8]}, "next_atom_beyond_those_A": 2.67, "Voronoi_volume_A3": 10.6, "Bader_charge_e": -1.77}, "atoms_between_sites": ["Ni", "O"], "host_atoms_well_off_their_sites": 1, "over_the_lowest_form_eV": {"r²SCAN": 0.0}}, {"form": "B", "O": {"neighbours_A": {"Si": [1.64, 2.3], "Ni": [1.93, 2.01, 2.01]}, "next_atom_beyond_those_A": 2.89, "Voronoi_volume_A3": 9.5, "Bader_charge_e": -1.47}, "over_the_lowest_form_eV": {"r²SCAN": 0.08}}, {"form": "C", "O": {"neighbours_A": {"Si": [1.65, 1.7], "Ni": [1.85]}, "next_atom_beyond_those_A": 2.58, "Voronoi_volume_A3": 9.8, "Bader_charge_e": -1.65}, "over_the_lowest_form_eV": {"r²SCAN": 0.2}}], "main_hops": [{"hop": 1, "between_forms": ["C", "C"], "atoms_that_move_A": [["O", 1.31]], "O_at_the_top": {"neighbours_A": {"Si": [1.72, 1.73, 2.06], "Ni": [1.92]}, "next_atom_beyond_those_A": 2.68, "Voronoi_volume_A3": 9.4, "Bader_charge_e": -1.7}, "top_over_its_two_ends_eV": {"r²SCAN": [0.13, 0.13]}, "top_over_the_lowest_form_eV": {"r²SCAN": 0.33}}, {"hop": 2, "between_forms": ["C", "C"], "atoms_that_move_A": [["O", 0.9]], "O_at_the_top": {"neighbours_A": {"Si": [1.65, 1.65], "Ni": [2.1, 2.11]}, "next_atom_beyond_those_A": 2.78, "Voronoi_volume_A3": 9.6, "Bader_charge_e": -1.68}, "top_over_its_two_ends_eV": {"r²SCAN": [0.36, 0.36]}, "top_over_the_lowest_form_eV": {"r²SCAN": 0.56}}], "lowest_route_in_any_direction": {"hops_in_a_repeat": 4, "repeat_A": 3.35, "highest_hop": 2, "migration_barrier_eV": {"r²SCAN": 0.56, "PBEsol": 0.55, "RPBE": 0.5}}}], "at_the_boundary": [{"defect": "O as an interstitial", "searched": {"PET-MAD": {"starts": 124, "forms": 50, "paths": 663}, "r²SCAN": {"forms": 11, "paths": 8, "further_tops_looked_at": 24}}, "forms": [{"form": "A", "O": {"height_A": 2.73, "neighbours_A": {"Si": [1.76, 1.78, 1.8]}, "next_atom_beyond_those_A": 2.67, "Voronoi_volume_A3": 10.6, "Bader_charge_e": -1.77}, "atoms_between_sites": ["Ni", "O"], "host_atoms_well_off_their_sites": 1, "over_the_lowest_form_eV": {"r²SCAN": 0.0}}, {"form": "B", "O": {"height_A": 0.18, "neighbours_A": {"Si": [1.64, 1.66], "Ni": [1.87]}, "next_atom_beyond_those_A": 2.79, "Voronoi_volume_A3": 10.1, "Bader_charge_e": -1.67}, "over_the_lowest_form_eV": {"r²SCAN": 0.08}}, {"form": "C", "O": {"height_A": 0.28, "neighbours_A": {"Si": [1.68, 1.7], "Ni": [1.87]}, "next_atom_beyond_those_A": 2.4, "Voronoi_volume_A3": 9.7, "Bader_charge_e": -1.65}, "over_the_lowest_form_eV": {"r²SCAN": 0.62}}, {"form": "D", "O": {"height_A": 1.15, "neighbours_A": {"Si": [1.65]}, "next_atom_beyond_those_A": 2.01, "Voronoi_volume_A3": 9.9, "Bader_charge_e": -1.44}, "over_the_lowest_form_eV": {"r²SCAN": 0.86}}, {"form": "E", "O": {"height_A": 1.25, "neighbours_A": {"Si": [1.66, 1.85], "Ni": [1.97, 2.05]}, "next_atom_beyond_those_A": 2.57, "Voronoi_volume_A3": 9.7, "Bader_charge_e": -1.59}, "over_the_lowest_form_eV": {"r²SCAN": 0.99}}], "main_hops": [{"hop": 1, "between_forms": ["C", "E"], "atoms_that_move_A": [["O", 1.34], ["Si", 0.99]], "O_at_the_top": {"height_A": 0.4, "neighbours_A": {"Si": [1.66, 1.75], "Ni": [1.9]}, "next_atom_beyond_those_A": 2.23, "Voronoi_volume_A3": 9.2, "Bader_charge_e": -1.64}, "top_over_its_two_ends_eV": {"r²SCAN": [0.55, 0.17]}, "top_over_the_lowest_form_eV": {"r²SCAN": 1.16}}, {"hop": 2, "between_forms": ["D", "E"], "atoms_that_move_A": [["O", 1.5], ["Si", 0.84]], "O_at_the_top": {"height_A": 1.42, "neighbours_A": {"Si": [1.62], "Ni": [1.89]}, "next_atom_beyond_those_A": 2.29, "Voronoi_volume_A3": 10.1, "Bader_charge_e": -1.44}, "top_over_its_two_ends_eV": {"r²SCAN": [0.31, 0.18]}, "top_over_the_lowest_form_eV": {"r²SCAN": 1.17}}, {"hop": 3, "between_forms": ["D", "B"], "atoms_that_move_A": [["O", 1.67]], "O_at_the_top": {"height_A": 0.83, "neighbours_A": {"Si": [1.72, 1.74], "Ni": [1.9]}, "next_atom_beyond_those_A": 2.25, "Voronoi_volume_A3": 9.5, "Bader_charge_e": -1.65}, "top_over_its_two_ends_eV": {"r²SCAN": [0.35, 1.12]}, "top_over_the_lowest_form_eV": {"r²SCAN": 1.21}}], "lowest_route_along_[001]": {"hops_in_a_repeat": 8, "repeat_A": {"[001]": 5.57, "[1-10]": 6.11}, "highest_hop": 3, "migration_barrier_eV": {"r²SCAN": 1.21, "PBEsol": 1.15, "RPBE": 1.02}}, "lowest_route_along_[1-10]": {"hops_in_a_repeat": 8, "repeat_A": {"[001]": 5.57, "[1-10]": 6.11}, "highest_hop": 3, "migration_barrier_eV": {"r²SCAN": 1.21, "PBEsol": 1.15, "RPBE": 1.02}}}], "result": {"in the perfect crystal": {"migration_barrier_eV": {"r²SCAN": 0.56, "PBEsol": 0.55, "RPBE": 0.5}}, "along [001]": {"migration_barrier_eV": {"r²SCAN": 1.21, "PBEsol": 1.15, "RPBE": 1.02}}, "along [1-10]": {"migration_barrier_eV": {"r²SCAN": 1.21, "PBEsol": 1.15, "RPBE": 1.02}}, "segregation_energy_eV_negative_if_bound": {"r²SCAN": -0.76, "PBEsol": -0.68, "RPBE": -0.64}, "easiest_top_over_the_lowest_state_in_the_perfect_crystal_eV": {"r²SCAN": 0.45, "PBEsol": 0.46, "RPBE": 0.38}, "easiest_direction_less_the_perfect_crystal_eV": {"r²SCAN": 0.64, "PBEsol": 0.6, "RPBE": 0.52}, "agreement": "The methods agree on the sign. In r²SCAN, PBEsol and RPBE the migration barrier is higher along the boundary. They span 0.12 eV, or 19% of the largest.", "with_the_segregation_energy_counted": {"about": "That difference plus the segregation energy is the change in the activation energy of the flux that this defect carries, while it's dilute and in equilibrium with the perfect crystal. A strongly bound one soon fills its sites, and then gains less. Another defect may carry more.", "easiest_direction_less_the_perfect_crystal_eV": {"r²SCAN": -0.12, "PBEsol": -0.09, "RPBE": -0.13}, "agreement": "The methods agree on the sign. In r²SCAN, PBEsol and RPBE that flux has a lower activation energy along the boundary. They span 0.04 eV, or 31% of the largest."}, "log10_rates": {"about": "The common logarithm of (kT/h) exp(−E/kT), per second, with that migration barrier as E. The prefactor is assumed, and entropies and correlation are left out, so it may be off by a few powers of ten. It's for a defect that is already there.", "at_100_C": {"easiest direction": {"r²SCAN": -3.5, "PBEsol": -2.6, "RPBE": -0.9, "spread": 2.6}, "perfect crystal": {"r²SCAN": 5.3, "PBEsol": 5.5, "RPBE": 6.1, "spread": 0.8}}, "at_400_C": {"easiest direction": {"r²SCAN": 4.1, "PBEsol": 4.5, "RPBE": 5.5, "spread": 1.4}, "perfect crystal": {"r²SCAN": 9.0, "PBEsol": 9.0, "RPBE": 9.4, "spread": 0.4}}}}, "structures": {"of": "O as an interstitial, at the boundary, relaxed in r²SCAN", "cell_A": [[5.5689, 6.1081, 0.0], [-5.5689, 6.1081, 0.0], [0.0, 0.0, 25.0817]], "boundary_at_z_A": 12.54, "symbols": "Ni Si Si Ni Ni Si Si Ni Ni Si Si Ni Ni Si Si Ni Ni Si Si Ni Ni Si Si Ni Si Ni Ni Si Si Ni Ni Si Si Ni Ni Si Si Ni Ni Si Si Ni Ni Si Si Ni Ni Si Si Ni Ni Si Si Ni Ni Si Si Ni Ni Si Si Ni Ni Si Si Ni Ni Si Si Ni Ni Si Si Ni Ni Si Si Ni Ni Si Si Ni Ni Si Si Ni Ni Si Si Ni Ni Si Si Ni Ni Si Si Ni Ni Si Si Ni Ni Si Si Ni Ni Si Si Ni Ni Si Si Ni Ni Si Si Ni Ni Si Si Ni Ni Si Si Ni Ni Si Si Ni Ni Si Si Ni Ni Si Si Ni Ni Si Si Ni Ni Si O", "lowest_form_A": [[5.26, 5.53, 0.01], [4.61, 3.31, 0.41], [3.81, 0.9, 0.97], [3.11, 4.83, 1.3], [0.39, 1.62, 1.34], [0.95, 5.47, 1.93], [3.74, 2.42, 23.15], [3.17, 4.68, 23.75], [0.33, 1.78, 23.78], [1.02, 3.96, 24.11], [1.82, 0.26, 24.67], [2.47, 2.48, 25.08], [5.26, 11.64, 0.01], [4.61, 9.42, 0.41], [3.81, 7.01, 0.97], [3.11, 10.94, 1.3], [0.39, 7.73, 1.34], [0.95, 11.58, 1.93], [3.74, 8.52, 23.15], [3.17, 10.78, 23.75], [0.33, 7.89, 23.78], [1.02, 10.06, 24.11], [1.82, 6.37, 24.67], [2.47, 8.59, 25.08], [1.89, 3.08, 2.24], [5.22, 3.76, 2.74], [2.45, 0.79, 2.86], [4.66, 1.53, 3.25], [3.72, 5.18, 3.64], [0.35, 5.92, 4.15], [3.13, 2.95, 4.2], [0.95, 3.67, 4.63], [1.86, 1.24, 5.07], [5.19, 1.99, 5.47], [2.45, 5.09, 5.58], [4.65, 5.8, 6.08], [3.71, 3.37, 6.5], [0.35, 4.07, 6.9], [3.13, 1.11, 6.98], [0.91, 1.81, 7.43], [1.87, 5.44, 7.86], [5.21, 0.0, 8.3], [2.4, 3.23, 8.37], [4.7, 3.96, 9.03], [3.47, 1.32, 9.2], [0.38, 2.2, 9.71], [3.17, 5.33, 9.85], [0.84, 5.92, 10.51], [1.85, 3.64, 10.64], [2.39, 1.38, 11.27], [5.35, 4.39, 11.4], [4.54, 2.2, 11.57], [3.79, 5.82, 12.21], [3.1, 3.62, 12.57], [0.34, 0.57, 12.62], [0.96, 2.8, 12.99], [1.77, 5.23, 13.54], [2.45, 1.28, 13.91], [5.18, 4.52, 13.94], [4.6, 0.65, 14.51], [3.68, 3.04, 14.81], [0.35, 2.37, 15.32], [3.11, 5.34, 15.44], [0.91, 4.6, 15.85], [1.86, 0.95, 16.22], [5.22, 0.2, 16.73], [2.45, 3.18, 16.76], [4.64, 2.46, 17.2], [3.72, 4.89, 17.66], [0.34, 4.16, 18.1], [3.13, 1.04, 18.15], [0.93, 0.32, 18.64], [1.86, 2.76, 19.02], [5.23, 2.04, 19.51], [2.44, 5.03, 19.56], [4.64, 4.3, 20.0], [3.73, 0.62, 20.44], [0.34, 6.0, 20.89], [3.13, 2.87, 20.92], [0.93, 2.12, 21.46], [1.88, 4.59, 21.81], [5.24, 3.85, 22.22], [2.44, 0.71, 22.36], [4.67, 0.03, 22.85], [1.88, 9.19, 2.24], [5.22, 9.87, 2.72], [2.46, 6.9, 2.86], [4.66, 7.65, 3.27], [3.72, 11.28, 3.64], [0.34, 12.04, 4.16], [3.12, 9.06, 4.18], [0.94, 9.79, 4.65], [1.87, 7.34, 5.09], [5.23, 8.08, 5.52], [2.45, 11.2, 5.57], [4.66, 11.91, 6.06], [3.73, 9.48, 6.43], [0.31, 10.19, 7.03], [3.15, 7.2, 7.0], [0.88, 8.02, 7.3], [1.9, 11.58, 7.9], [5.28, 6.2, 8.35], [2.51, 9.42, 8.33], [4.7, 10.06, 8.89], [3.84, 7.62, 9.3], [1.7, 7.3, 9.14], [3.17, 11.41, 9.92], [0.93, 12.12, 10.33], [1.79, 9.6, 10.55], [2.45, 7.47, 11.41], [5.23, 10.33, 11.3], [4.57, 8.2, 11.63], [3.78, 11.95, 12.16], [3.12, 9.74, 12.54], [0.3, 6.72, 12.6], [0.99, 8.94, 12.89], [1.78, 11.3, 13.53], [2.45, 7.41, 13.92], [5.19, 10.62, 13.91], [4.62, 6.78, 14.52], [3.69, 9.16, 14.8], [0.34, 8.47, 15.25], [3.11, 11.43, 15.44], [0.91, 10.7, 15.85], [1.84, 7.07, 16.2], [5.23, 6.31, 16.74], [2.44, 9.29, 16.76], [4.63, 8.57, 17.22], [3.71, 11.0, 17.66], [0.34, 10.27, 18.1], [3.12, 7.15, 18.14], [0.93, 6.43, 18.63], [1.86, 8.87, 19.02], [5.23, 8.14, 19.51], [2.44, 11.13, 19.57], [4.64, 10.4, 20.0], [3.73, 6.72, 20.44], [0.34, 12.11, 20.9], [3.13, 8.98, 20.92], [0.93, 8.23, 21.45], [1.88, 10.7, 21.82], [5.24, 9.96, 22.22], [2.44, 6.82, 22.35], [4.67, 6.14, 22.85], [4.76, 2.34, 9.81]], "top_of_the_easiest_route_A": [[5.26, 5.53, 0.01], [4.61, 3.31, 0.41], [3.81, 0.9, 0.97], [3.11, 4.83, 1.3], [0.39, 1.62, 1.34], [0.95, 5.47, 1.93], [3.74, 2.42, 23.15], [3.17, 4.68, 23.75], [0.33, 1.78, 23.78], [1.02, 3.96, 24.11], [1.82, 0.26, 24.67], [2.47, 2.48, 25.08], [5.26, 11.64, 0.01], [4.61, 9.42, 0.41], [3.81, 7.01, 0.97], [3.11, 10.94, 1.3], [0.39, 7.73, 1.34], [0.95, 11.58, 1.93], [3.74, 8.52, 23.15], [3.17, 10.78, 23.75], [0.33, 7.89, 23.78], [1.02, 10.06, 24.11], [1.82, 6.37, 24.67], [2.47, 8.59, 25.08], [1.88, 3.1, 2.23], [5.22, 3.79, 2.72], [2.44, 0.83, 2.85], [4.65, 1.58, 3.26], [3.74, 5.22, 3.6], [0.34, 6.0, 4.14], [3.13, 3.01, 4.18], [0.96, 3.74, 4.61], [1.85, 1.33, 5.07], [5.22, 2.08, 5.5], [2.44, 5.19, 5.51], [4.63, 5.92, 6.04], [3.74, 3.52, 6.44], [0.33, 4.22, 6.86], [3.14, 1.28, 6.97], [0.97, 2.01, 7.41], [1.75, 5.69, 7.72], [5.18, 0.34, 8.26], [2.47, 3.46, 8.36], [4.67, 4.25, 8.9], [3.72, 1.76, 9.26], [0.37, 2.49, 9.63], [3.07, 5.74, 9.46], [0.87, 6.34, 10.18], [1.85, 3.98, 10.51], [2.43, 1.62, 11.17], [5.48, 4.43, 11.29], [4.65, 2.26, 11.62], [3.73, 6.2, 12.01], [3.09, 3.32, 12.93], [0.29, 0.54, 12.48], [0.96, 2.62, 13.12], [1.64, 5.06, 13.58], [2.48, 1.09, 13.88], [5.21, 4.3, 13.92], [4.67, 0.45, 14.47], [3.75, 2.81, 14.94], [0.31, 2.17, 15.33], [3.1, 5.1, 15.33], [0.86, 4.4, 15.86], [1.86, 0.79, 16.2], [5.23, 0.06, 16.74], [2.44, 3.03, 16.79], [4.66, 2.31, 17.24], [3.69, 4.77, 17.61], [0.32, 4.04, 18.1], [3.11, 0.92, 18.15], [0.9, 0.22, 18.62], [1.85, 2.65, 19.04], [5.23, 1.95, 19.52], [2.45, 4.93, 19.55], [4.65, 4.22, 19.99], [3.71, 0.55, 20.44], [0.34, 5.94, 20.89], [3.13, 2.82, 20.93], [0.92, 2.07, 21.46], [1.89, 4.56, 21.81], [5.24, 3.82, 22.22], [2.44, 0.69, 22.36], [4.68, 0.02, 22.85], [1.88, 9.21, 2.22], [5.21, 9.9, 2.72], [2.44, 6.93, 2.86], [4.65, 7.69, 3.26], [3.72, 11.33, 3.61], [0.35, 12.1, 4.15], [3.13, 9.11, 4.17], [0.96, 9.86, 4.62], [1.84, 7.44, 5.07], [5.23, 8.18, 5.5], [2.44, 11.3, 5.54], [4.61, 12.05, 6.03], [3.72, 9.6, 6.41], [0.36, 10.35, 6.91], [3.13, 7.34, 6.97], [0.94, 8.12, 7.42], [1.85, 11.8, 7.82], [5.26, 6.43, 8.28], [2.46, 9.55, 8.31], [4.65, 10.32, 8.82], [3.76, 7.89, 9.18], [0.34, 8.61, 9.65], [3.16, 11.74, 9.72], [0.93, 12.36, 10.24], [1.96, 9.99, 10.56], [2.44, 7.76, 11.08], [5.27, 10.65, 11.12], [4.67, 8.46, 11.52], [3.7, 12.06, 12.09], [3.13, 9.79, 12.5], [0.33, 6.63, 12.51], [1.06, 8.8, 12.99], [1.7, 11.22, 13.47], [2.46, 7.2, 13.8], [5.14, 10.43, 13.88], [4.61, 6.57, 14.44], [3.64, 8.98, 14.76], [0.39, 8.27, 15.31], [3.1, 11.28, 15.38], [0.91, 10.54, 15.81], [1.9, 6.86, 16.19], [5.21, 6.16, 16.69], [2.44, 9.14, 16.74], [4.61, 8.44, 17.22], [3.68, 10.88, 17.62], [0.33, 10.16, 18.08], [3.12, 7.03, 18.15], [0.92, 6.33, 18.63], [1.86, 8.78, 19.01], [5.22, 8.06, 19.51], [2.44, 11.05, 19.55], [4.64, 10.34, 20.0], [3.71, 6.65, 20.44], [0.34, 12.06, 20.89], [3.12, 8.93, 20.93], [0.92, 8.18, 21.46], [1.89, 10.67, 21.81], [5.25, 9.93, 22.22], [2.44, 6.8, 22.36], [4.68, 6.12, 22.85], [2.85, 4.75, 11.71]]}, "notes_on_the_results": {"doubts": ["For O as an interstitial, at the boundary: at its highest point in either direction the two sides have sheared by 0.4 Å, which one defect couldn't do to a wide boundary, so that barrier may depend on the cell's width.", "For O as an interstitial, at the boundary: its lowest form also has Ni of the clean cell over 0.7 Å from any site, as when the guest pushes an atom aside or takes its place. The relaxed hops of its routes don't pass that form, so its barriers assume equilibrium between the forms, and leaving it may take more.", "For O as an interstitial, in the perfect crystal: its lowest form also has Ni of the clean cell over 0.7 Å from any site, as when the guest pushes an atom aside or takes its place. Its routes don't pass that form, so its barriers assume equilibrium between the forms, and leaving it may take more."]}, "run_times": ["search for forms and paths on the learned potential PET-MAD, 2 runs (97 to 145 atoms): 2 to 5,682 s each on 16 vCPUs (AMD EPYC, Intel Xeon).", "r²SCAN relaxations of forms, paths and saddles in the DFT code, 39 runs (97 to 145 atoms): 108 to 9,189 s each on 8 vCPUs (AMD EPYC, Intel Xeon).", "search for forms and paths on the learned potential PET-MAD, 15 runs (97 to 145 atoms): 2 to 3,055 s each on 8 vCPUs (AMD EPYC, Intel Xeon).", "r²SCAN single point, with a search for lower electronic states, in the DFT code, 9 runs (144 to 145 atoms): 41 to 51 s each on one H100.", "PBEsol stresses of the perfect crystal, for its lattice, in the DFT code (8 atoms): 54 s on 16 vCPUs (AMD EPYC).", "PBEsol single point, with a search for lower electronic states, in the DFT code, 4 runs (144 to 145 atoms): 25 to 33 s each on one H100.", "RPBE stresses of the perfect crystal, for its lattice, in the DFT code (8 atoms): 49 s on 16 vCPUs (AMD EPYC).", "RPBE single point, with a search for lower electronic states, in the DFT code, 4 runs (144 to 145 atoms): 23 to 30 s each on one H100.", "r²SCAN single point, with a search for lower electronic states, in the DFT code, 6 runs (96 to 97 atoms): 501 to 871 s each on 8 vCPUs (AMD EPYC, AMD EPYC 9755).", "PBEsol single point, with a search for lower electronic states, in the DFT code, 3 runs (96 to 97 atoms): 267 to 320 s each on 8 vCPUs (AMD EPYC, AMD EPYC 9755).", "RPBE single point, with a search for lower electronic states, in the DFT code, 3 runs (96 to 97 atoms): 281 to 502 s each on 8 vCPUs (AMD EPYC, AMD EPYC 9755, Intel Xeon)."]}